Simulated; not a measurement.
{"material": "amorphous Ge₃₃Si₁₈Ga₇Se₄₂", "family": "chalcogenide glasses", "design": {"Ge": 33, "As": 0, "Sb": 0, "Si": 18, "Ga": 7, "chalcogens": {"Se": 100}}, "nominal_atomic_percent": {"Ge": 33, "Si": 18, "Ga": 7, "Se": 42.0}, "method": "One small cell of this glass, which a learned potential quenched from the melt. r²SCAN-D3 in the DFT code relaxed the atoms without spin, in a cell whose volume the potential had set, and HSE06 was run on the result. A gap lies between a cell's highest filled and lowest empty levels at Γ. The gap without tail states leaves about four orbitals per hundred atoms out of each band. The formation energy is from the elements' crystals, with no correction. The quench is many orders of magnitude faster than any real melt's, and the glass has no hydrogen or pores, so a deposited film may be denser or lighter. This composition may crystallise or unmix when it is really melted. In tests r²SCAN-D3 lowered the potential's resting cells by 20 to 75 meV/atom, so the potential's structures are approximate.", "check_against_measurements": "None of these values has been checked against measurements.", "atoms_in_the_cell": {"Ga": 6, "Ge": 26, "Se": 33, "Si": 14}, "shows_crystalline_order": false, "formation_energy_ev_per_atom": -0.16, "r2scan_gap_ev": 0.853, "r2scan_gap_without_tail_states_ev": 1.633, "hse06_gap_ev": 1.157, "hse06_gap_without_tail_states_ev": 2.07, "relaxation": {"converged": true, "steps": 9, "energy_change_ev": -1.547, "largest_force_left_ev_per_angstrom": 0.029}, "structure_from_the_learned_potential": {"cubic_cell_side_angstrom": 12.77, "positions_angstrom": {"Ga": [[10.131, 9.205, 1.945], [8.75, 5.218, 4.551], [1.965, 1.975, 4.859], [1.899, 1.67, 8.646], [3.204, 4.341, 11.735], [12.593, 10.663, 0.553]], "Ge": [[10.726, 3.277, 0.792], [8.168, 11.588, 6.208], [10.885, 5.921, 3.553], [9.385, 0.43, 4.382], [11.531, 2.708, 11.208], [7.802, 6.822, 6.336], [3.007, 6.764, 12.243], [6.341, 9.331, 9.594], [10.711, 11.206, 6.285], [12.319, 10.681, 4.355], [12.486, 5.19, 5.264], [1.553, 6.663, 6.122], [7.678, 0.932, 2.647], [11.407, 12.713, 8.159], [0.049, 5.019, 9.349], [1.275, 3.179, 10.543], [6.029, 3.54, 8.846], [5.614, 4.315, 11.146], [12.221, 7.063, 12.52], [10.638, 5.698, 1.061], [4.357, 4.107, 7.11], [11.79, 4.015, 7.282], [12.48, 9.174, 8.869], [8.294, 2.874, 1.272], [10.009, 1.545, 9.503], [2.12, 5.456, 2.588]], "Se": [[1.071, 8.939, 6.819], [5.717, 1.537, 3.9], [2.42, 8.156, 10.406], [12.741, 1.69, 6.919], [7.674, 9.439, 5.039], [2.336, 12.749, 3.518], [2.588, 5.445, 7.966], [8.002, 4.763, 8.238], [0.076, 12.391, 11.684], [8.842, 2.75, 5.481], [7.272, 4.837, 2.465], [10.929, 11.502, 2.34], [5.034, 4.98, 4.991], [10.926, 9.114, 12.374], [10.083, 7.172, 7.256], [4.205, 8.465, 3.875], [1.706, 9.542, 1.598], [6.424, 1.112, 8.818], [12.139, 2.39, 2.547], [5.057, 1.21, 0.055], [11.251, 8.292, 3.822], [10.596, 4.878, 10.551], [5.097, 7.647, 0.231], [7.834, 7.536, 10.404], [7.91, 8.387, 1.77], [7.793, 11.778, 11.839], [8.58, 10.49, 8.728], [3.383, 3.86, 1.363], [5.339, 10.937, 2.112], [5.336, 8.043, 7.52], [2.346, 12.066, 8.945], [3.575, 1.865, 6.728], [4.675, 11.426, 5.975]], "Si": [[6.556, 12.478, 0.92], [0.295, 7.264, 10.247], [9.578, 3.157, 7.651], [0.249, 11.502, 9.571], [10.352, 9.348, 7.781], [5.461, 9.307, 5.628], [8.28, 6.299, 0.931], [0.827, 3.763, 3.745], [6.679, 6.349, 11.944], [4.574, 12.327, 3.817], [6.841, 2.528, 12.145], [3.342, 6.435, 4.461], [7.872, 1.046, 10.608], [1.366, 7.315, 1.163]]}}, "structure_relaxed_by_dft": {"cubic_cell_side_angstrom": 12.77, "positions_angstrom": {"Ga": [[10.125, 9.297, 1.906], [8.639, 5.352, 4.614], [2.314, 2.131, 4.43], [1.695, 1.576, 8.579], [3.167, 4.283, 11.891], [12.658, 10.657, 0.584]], "Ge": [[10.822, 3.226, 0.798], [8.381, 11.342, 6.116], [10.865, 5.961, 3.628], [9.333, 0.621, 4.765], [11.547, 2.616, 11.187], [7.744, 6.832, 6.527], [3.092, 6.722, 12.157], [6.214, 9.477, 9.501], [10.852, 10.966, 6.169], [12.656, 10.376, 4.368], [12.467, 5.16, 5.343], [1.537, 6.603, 6.256], [7.801, 0.943, 2.731], [11.302, 12.602, 8.11], [12.749, 4.987, 9.433], [1.252, 3.162, 10.509], [5.978, 3.515, 8.903], [5.578, 4.322, 11.199], [12.348, 7.031, 12.545], [10.768, 5.674, 1.063], [4.25, 4.044, 7.137], [11.654, 4.066, 7.392], [12.343, 9.128, 9.002], [8.389, 2.851, 1.288], [9.943, 1.427, 9.486], [2.104, 5.54, 2.595]], "Se": [[1.092, 8.875, 6.986], [5.715, 1.609, 3.769], [2.467, 8.165, 10.359], [12.551, 1.686, 6.979], [7.618, 9.286, 5.011], [2.428, 0.101, 3.212], [2.625, 5.454, 8.113], [7.991, 4.766, 8.508], [12.728, 12.371, 11.67], [8.558, 2.86, 5.632], [7.424, 4.838, 2.363], [11.142, 11.498, 2.379], [4.94, 4.963, 5.077], [11.069, 9.063, 12.4], [10.183, 7.052, 7.149], [4.31, 8.337, 3.817], [1.748, 9.585, 1.674], [6.355, 1.123, 8.809], [12.009, 2.362, 2.764], [5.168, 1.243, 0.06], [10.998, 8.388, 3.919], [10.607, 4.833, 10.635], [5.15, 7.673, 0.11], [7.771, 7.657, 10.197], [7.927, 8.417, 1.704], [7.958, 11.852, 11.906], [8.449, 10.455, 8.519], [3.56, 3.989, 1.507], [5.398, 10.943, 2.021], [4.943, 8.315, 7.554], [2.193, 11.981, 8.721], [3.404, 1.856, 6.658], [4.687, 11.478, 5.792]], "Si": [[6.65, 12.546, 0.948], [0.396, 7.246, 10.234], [9.461, 3.168, 7.771], [0.172, 11.474, 9.567], [10.339, 9.224, 7.741], [5.385, 9.33, 5.62], [8.38, 6.352, 0.802], [0.764, 3.848, 3.704], [6.724, 6.417, 11.783], [4.628, 12.381, 3.664], [6.906, 2.586, 12.153], [3.273, 6.457, 4.54], [7.824, 1.046, 10.622], [1.548, 7.381, 1.082]]}}, "run_times": ["a learned potential's quench at 0.5 K/ps in LAMMPS, 4 melts to a run, 4 runs (400 atoms): 8,409 to 8,988 s each on 4 vCPUs (AMD EPYC).", "a learned potential's quench of 6 small cells in LAMMPS (79 atoms): 345 s on 4 vCPUs (AMD EPYC).", "r²SCAN-D3 relaxation, 6 runs (77 to 83 atoms): 91 to 182 s each on 16 vCPUs (AMD EPYC, Intel Xeon).", "r²SCAN-D3 single point, 6 runs (77 to 83 atoms): 9 to 17 s each on 16 vCPUs (AMD EPYC, Intel Xeon).", "HSE06 single point, 6 runs (77 to 83 atoms): 28 to 36 s each on 16 vCPUs (AMD EPYC)."]}